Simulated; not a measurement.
{"material": "Pnma LaYO₃(001) on I-42d CuAlSe₂(101)", "family": "junctions of semiconductors and insulators", "design": {"substrate": "CuAlSe2", "film": "LaYO3", "fit": 1}, "method": "One abrupt interface between two stoichiometric slabs in vacuum, at 0 K, with the film strained to the substrate. Indices are on the axes of each space group's standard setting. Each crystal was relaxed beforehand in r²SCAN+rVV10 in VASP. The learned potential PET-MAD ranked its faces and endings, and with D3 chose the arrangement, and but for magnetic metals and some other magnets set the film's thinning and inner displacements and each slab's far face, which DFT holds as they are. r²SCAN+rVV10 in our DFT code (PAW, 480 eV, dipole correction) relaxed up to 6 Å on each side of the interface, and the same atoms of each slab alone, for up to three pairs of endings. The values are those of the pair with the highest work of separation less the cost of its two cuts, which is the potential's less what the bare slabs gain in DFT. Band edges are those of the unstrained bulk crystals in HSE06, plus any spin–orbit shift from r²SCAN in VASP, lined up by the atoms' potentials in each slab's middle, and followed to the interface along any field there.", "check_against_measurements": {"summary": "The valence offsets were compared with published measurements on 103 pairs, whatever face was measured, and the conduction offsets on 40, many of them derived from measured gaps. They were 0.91 and 0.93 eV off (root mean square). Half of the valence offsets were within 0.38 eV, but 19 missed by over 1 eV, and the worst by 3.9 eV. Sorted afterwards, those with a face that is said to be made neutral by a partly filled plane, or with a warning of a field, did no better than predicting no change, and those with a gap of over 6 eV were about 1.2 eV off. The work and the dipole are unchecked. About a fifth of the library was added after this comparison: most of its magnets, ordered alloys and semimetals, every crystal of over 24 atoms, and those with Pr, Nd or a noble gas.", "properties": {"valence offset": {"bar": "missed, with a mean error in a change of 0.92 eV, against a bar of 0.35 and 1.76 for predicting no change", "least_change_taken_as_resolved": "0.95 eV"}, "conduction offset": {"bar": "missed, with a mean error in a change of 0.70 eV, against a bar of 0.35 and 1.42 for predicting no change", "least_change_taken_as_resolved": "0.95 eV"}}}, "known_limit": "Our DFT code often warns that a k-mesh, which is shifted off Γ, lacks the crystal's symmetry. For 107 bulk crystals with that warning, the HSE06 gaps were within 0.1 eV of VASP's. Its effect on the slabs is untested.", "warnings": ["Nothing tests how far the two crystals would react in time, or whether this interface could be grown. Other faces, endings or oxygen contents can give very different values."], "substrate": {"formula": "CuAlSe2", "space_group": "I-42d", "lattice_lengths_A": [5.575, 5.575, 11.013], "face": "(101)", "cells_in_the_ending": 1, "outer_planes_before_relaxing": "Se, Al at 0.6 Å, Se at 1.2 Å, Al at 1.9 Å", "on_the_relaxed_bare_face": "each element's outermost atom lies at a depth of 0.0 Å for Se, 1.3 Å for Al and 3.0 Å for Cu", "hse06_gap_eV": 2.31, "r2scan_rvv10_gap_without_spin_orbit_coupling_eV": 1.52, "spin_orbit_coupling_included": true, "bare_ionisation_energy_eV": 6.06, "bare_electron_affinity_eV": 3.75}, "film": {"formula": "LaYO3", "space_group": "Pnma", "lattice_lengths_A": [6.075, 8.487, 5.868], "face": "(001)", "cells_in_the_ending": 1, "outer_planes_before_relaxing": "O₂, O at 0.4 Å, La₂Y₂ at 1.1 Å, O at 1.9 Å", "on_the_relaxed_bare_face": "each element's outermost atom lies at a depth of 0.0 Å for O, 0.6 Å for La and 0.8 Å for Y", "note": "The lattice lengths are the unstrained crystal's, and the bare levels the strained film's.", "hse06_gap_eV": 6.36, "r2scan_rvv10_gap_without_spin_orbit_coupling_eV": 4.99, "spin_orbit_coupling_included": true, "bare_ionisation_energy_eV": 6.31, "bare_electron_affinity_eV": -0.04}, "fit": "2 cells of LaYO₃(001) on 3 of CuAlSe₂(101), with [110] along [1-3-1], in 103.2 Å² and 260 atoms; the film is strained by +1.6% and −1.5% in the plane and −0.1% along its normal", "values": {"valence_offset_eV": -2.01, "conduction_offset_eV": 2.04, "work_of_separation_J_per_m2": 1.58, "shortest_distance_across_A": 1.73, "interface_dipole_eV": -1.76, "alignment": "straddling (type I), with the lower conduction edge in CuAlSe₂ and the higher valence edge in CuAlSe₂"}, "standard_errors": {}, "definitions": {"valence_offset_eV": "The film's valence edge less the substrate's.", "conduction_offset_eV": "The film's conduction edge less the substrate's.", "work_of_separation_J_per_m2": "The energy to part the interface into two relaxed slabs, with the film still strained.", "shortest_distance_across_A": "The shortest distance between an atom of the substrate and one of the film.", "interface_dipole_eV": "How far joining raises the film's levels against the substrate's, from where a common vacuum level puts them."}, "search": ["the learned potential PET-MAD, with D3's dispersion, relaxed 64 placings of 2 pairs of endings, and has a work of separation of 1.60 J/m² for this one", "CuAlSe₂ ends, before relaxing and in one cell of its face, in Se, Al at 0.6 Å, Se at 1.2 Å, Al at 1.9 Å", "LaYO₃ ends, before relaxing and in one cell of its face, in O₂, O at 0.4 Å, La₂Y₂ at 1.1 Å, O at 1.9 Å"], "other_endings": ["in the same DFT with CuAlSe₂ ending in Cu, Se at 0.6 Å, Cu at 1.2 Å, Se at 1.9 Å, which ranks 0.57 J/m² behind: valence offset −1.42 eV, conduction offset +2.62 eV, dipole −0.96 eV and work of separation 1.01 J/m², with a bare ionisation energy of 5.85 eV for CuAlSe₂ and O–Cu nearest across (its joined cell's furthest atom, of O, moved 1.06 Å)"], "bonding": "shortest distance across 1.73 Å (O–Al, the film's atom first); contacts within 1.17 times their covalent radii and 0.7 Å of both atoms' shortest: O–Al 2.9 per nm² at 1.73–1.76 Å, Y–Se 2.9 per nm² at 2.93–3.03 Å, La–Se 6.8 per nm² at 3.17–3.57 Å", "structure": {"cell_A": [[8.363, 6.172, 0.0], [-8.363, 6.172, 0.0], [0.0, 0.0, 57.6]], "symbols": "Cu Se Cu Se Al Se Al Se Cu Se Cu Se Al Se Al Se Cu Se Cu Se Al Se Al Se Cu Se Cu Se Al Se Al Se Cu Se Cu Se Al Se Al Se Cu Se Cu Se Al Se Al Se Cu Se Cu Se Al Se Al Se Cu Se Cu Se Al Se Al Se Cu Se Cu Se Al Se Al Se Cu Se Cu Se Al Se Al Se Cu Se Cu Se Al Se Al Se Cu Se Cu Se Al Se Al Se Cu Se Cu Se Al Se Al Se Cu Se Cu Se Al Se Al Se Cu Se Cu Se Al Se Al Se O O O La Y Y La O O O O O O La Y Y La O O O O O O La Y Y La O O O O O O La Y Y La O O O O O O La Y Y La O O O O O O La Y Y La O O O O O O La Y Y La O O O O O O La Y Y La O O O O O O La Y Y La O O O O O O La Y Y La O O O O O O La Y Y La O O O O O O La Y Y La O O O O O O La Y Y La O O O O O O La Y Y La O O O", "substrate_atoms": 120, "positions_from_the_learned_potential_A": [[-0.12, 0.36, 7.31], [1.02, 7.83, 6.52], [2.45, 9.08, 7.86], [-6.84, 5.21, 8.15], [0.1, 7.19, 8.6], [-1.33, 9.01, 9.36], [0.01, 10.93, 9.96], [1.39, 6.59, 10.57], [2.79, 8.45, 11.19], [1.38, 10.3, 11.82], [-5.58, 5.99, 12.44], [-1.39, 7.85, 13.07], [-0.0, 9.7, 13.69], [-4.17, 5.39, 14.31], [2.79, 7.25, 14.93], [1.39, 9.1, 15.54], [-5.58, 4.79, 16.17], [-1.41, 6.65, 16.79], [-0.0, 8.5, 17.42], [-4.18, 4.2, 18.05], [-0.0, 12.22, 18.66], [1.41, 7.91, 19.28], [2.79, 9.76, 19.9], [-6.97, 5.44, 20.52], [-0.0, 7.31, 21.15], [-1.41, 9.16, 21.77], [-0.0, 11.02, 22.39], [1.39, 6.71, 23.02], [2.79, 8.57, 23.63], [1.41, 10.42, 24.26], [-5.58, 6.11, 24.88], [-1.39, 7.95, 25.5], [0.02, 9.8, 26.13], [-4.11, 5.55, 26.7], [2.73, 7.38, 27.33], [1.38, 9.26, 28.04], [-5.54, 4.91, 28.49], [-1.19, 6.88, 29.43], [0.04, 8.98, 30.02], [-4.14, 4.28, 30.31], [2.67, 6.53, 7.31], [-4.56, 7.83, 6.52], [-3.13, 9.08, 7.86], [4.31, 5.21, 8.15], [-5.48, 7.19, 8.6], [1.46, 2.84, 9.36], [2.79, 4.76, 9.96], [-4.18, 6.59, 10.57], [-2.79, 8.45, 11.19], [4.17, 4.13, 11.82], [5.58, 5.99, 12.44], [1.39, 1.68, 13.07], [2.79, 3.53, 13.69], [6.98, 5.39, 14.31], [-2.79, 7.25, 14.93], [-4.18, 9.1, 15.54], [5.58, 4.79, 16.17], [-6.98, 6.65, 16.79], [2.79, 2.33, 17.42], [-1.39, 10.37, 18.05], [2.79, 6.05, 18.66], [-4.17, 7.91, 19.28], [-2.79, 9.76, 19.9], [4.18, 5.44, 20.52], [-5.58, 7.31, 21.15], [1.38, 2.99, 21.77], [2.79, 4.85, 22.39], [-4.18, 6.71, 23.02], [-2.79, 8.57, 23.63], [4.19, 4.25, 24.26], [5.58, 6.11, 24.88], [1.4, 1.79, 25.48], [2.84, 3.6, 26.16], [6.95, 5.51, 26.7], [-2.61, 7.32, 27.51], [-4.15, 9.13, 28.02], [5.42, 4.98, 28.44], [-6.98, 6.71, 29.13], [2.82, 2.3, 29.87], [-1.51, 10.8, 30.28], [-2.9, 6.53, 7.31], [-1.77, 1.66, 6.52], [-0.34, 2.91, 7.86], [-1.27, 5.21, 8.15], [5.67, 7.19, 8.6], [4.25, 9.01, 9.36], [-2.78, 4.76, 9.96], [6.97, 6.59, 10.57], [-0.0, 2.28, 11.19], [-1.41, 4.13, 11.82], [-0.0, 5.99, 12.44], [4.18, 7.85, 13.07], [-2.79, 3.53, 13.69], [1.41, 5.39, 14.31], [-0.0, 1.07, 14.93], [-1.39, 2.93, 15.54], [-0.0, 4.79, 16.17], [4.17, 6.65, 16.79], [-2.79, 2.33, 17.42], [1.39, 4.2, 18.05], [-2.79, 6.05, 18.66], [-1.38, 1.73, 19.28], [-0.0, 3.59, 19.9], [-1.39, 5.44, 20.52], [5.58, 7.31, 21.15], [4.17, 9.16, 21.77], [-2.79, 4.85, 22.39], [6.97, 6.71, 23.02], [-0.0, 2.39, 23.63], [-1.38, 4.25, 24.26], [-0.0, 6.11, 24.88], [4.18, 7.97, 25.5], [-2.74, 3.62, 26.17], [1.4, 5.48, 26.7], [-0.06, 1.23, 27.32], [-1.38, 3.08, 28.08], [0.01, 5.0, 28.58], [4.07, 6.74, 29.21], [-2.77, 2.28, 29.9], [1.47, 4.32, 30.35], [-5.88, 5.8, 51.08], [7.03, 5.8, 51.07], [-3.61, 4.06, 50.75], [0.58, 0.68, 50.38], [-1.54, 9.93, 50.23], [2.69, 9.92, 50.23], [-3.61, 6.49, 50.57], [0.57, 3.07, 50.08], [-5.09, 7.88, 49.2], [-2.14, 7.89, 49.2], [-5.4, 4.54, 48.27], [-1.82, 4.55, 48.27], [-7.79, 6.24, 48.16], [-3.6, 9.33, 47.49], [6.82, 6.63, 47.42], [-5.68, 6.62, 47.41], [0.58, 10.05, 47.24], [-3.61, 6.97, 46.61], [2.07, 2.29, 46.25], [-0.96, 2.33, 46.28], [-6.29, 5.38, 45.58], [-0.97, 11.59, 45.55], [-3.61, 3.89, 45.23], [0.57, 0.74, 44.54], [-1.52, 9.68, 44.45], [2.66, 9.68, 44.45], [-3.61, 6.27, 44.36], [0.57, 3.12, 43.67], [-5.12, 7.8, 43.32], [-2.09, 7.77, 43.34], [-5.12, 4.71, 42.65], [-2.08, 4.69, 42.62], [-7.79, 6.21, 42.29], [-3.61, 9.36, 41.6], [6.84, 6.59, 41.52], [-5.7, 6.59, 41.52], [0.57, 10.0, 41.43], [-3.61, 6.98, 40.74], [2.07, 2.29, 40.38], [-0.96, 2.33, 40.41], [-6.29, 5.38, 39.72], [-0.97, 11.59, 39.69], [-3.61, 3.89, 39.36], [0.57, 0.74, 38.68], [-1.52, 9.68, 38.58], [2.66, 9.68, 38.59], [-3.61, 6.27, 38.5], [0.57, 3.12, 37.81], [-5.12, 7.8, 37.46], [-2.09, 7.77, 37.48], [-5.23, 4.76, 36.75], [-2.17, 4.82, 36.83], [-7.79, 6.32, 36.33], [-3.61, 9.38, 35.82], [6.83, 6.63, 35.61], [-5.69, 6.64, 35.58], [0.6, 10.1, 35.68], [-3.59, 6.95, 34.83], [2.52, 2.59, 34.92], [-1.37, 2.59, 34.91], [-6.17, 5.52, 33.49], [7.39, 5.47, 33.65], [-3.59, 3.9, 33.43], [-7.85, 6.48, 32.2], [-1.55, 9.52, 32.9], [2.72, 9.51, 32.74], [-3.55, 6.35, 32.6], [0.57, 2.4, 32.89], [-5.03, 7.96, 31.44], [-1.65, 7.45, 32.39], [2.48, 5.8, 51.08], [-1.34, 5.8, 51.07], [4.75, 4.06, 50.75], [0.58, 6.85, 50.38], [-1.54, 3.76, 50.23], [2.69, 3.75, 50.23], [4.75, 6.49, 50.57], [0.57, 9.24, 50.08], [3.27, 7.88, 49.2], [-2.14, 1.72, 49.2], [2.96, 4.54, 48.27], [-1.82, 10.72, 48.27], [0.57, 6.24, 48.16], [-3.6, 3.16, 47.49], [-1.54, 6.63, 47.42], [2.68, 6.62, 47.41], [0.58, 3.88, 47.24], [4.75, 6.97, 46.61], [2.07, 8.46, 46.25], [-0.96, 8.5, 46.28], [2.07, 5.38, 45.58], [-0.97, 5.42, 45.55], [4.75, 3.89, 45.23], [0.57, 6.91, 44.54], [-1.52, 3.51, 44.45], [2.66, 3.5, 44.45], [4.75, 6.27, 44.36], [0.57, 9.29, 43.67], [3.24, 7.8, 43.32], [-2.09, 1.6, 43.34], [3.24, 4.71, 42.65], [6.28, 4.69, 42.62], [0.57, 6.21, 42.29], [-3.61, 3.18, 41.6], [-1.52, 6.59, 41.52], [2.66, 6.59, 41.52], [0.57, 3.83, 41.43], [4.75, 6.98, 40.74], [2.07, 8.46, 40.38], [-0.96, 8.5, 40.41], [2.07, 5.38, 39.72], [-0.97, 5.42, 39.69], [4.75, 3.89, 39.36], [0.57, 6.91, 38.68], [-1.52, 3.51, 38.58], [2.66, 3.5, 38.59], [4.75, 6.27, 38.5], [0.57, 9.29, 37.81], [3.24, 7.8, 37.46], [-2.09, 1.6, 37.48], [3.29, 4.82, 36.84], [6.29, 4.8, 36.81], [0.58, 6.22, 36.4], [-3.62, 3.22, 35.77], [-1.49, 6.63, 35.61], [2.65, 6.63, 35.62], [0.58, 3.84, 35.58], [4.73, 6.95, 34.77], [2.2, 8.72, 34.7], [-1.13, 8.78, 34.89], [2.07, 5.3, 33.82], [-0.8, 5.25, 33.83], [4.75, 3.9, 33.36], [0.64, 6.58, 32.42], [-1.47, 3.33, 32.93], [2.61, 3.33, 32.93], [4.68, 6.27, 32.58], [0.61, 9.1, 31.69], [2.87, 7.43, 32.16], [-2.1, 1.77, 31.43]], "relaxed_positions_A": [[-0.12, 0.36, 7.31], [1.02, 7.83, 6.52], [2.45, 9.08, 7.86], [-6.84, 5.21, 8.15], [0.1, 7.19, 8.6], [-1.33, 9.01, 9.36], [0.01, 10.93, 9.96], [1.39, 6.59, 10.57], [2.79, 8.45, 11.19], [1.38, 10.3, 11.82], [-5.58, 5.99, 12.44], [-1.39, 7.85, 13.07], [0.0, 9.7, 13.69], [-4.17, 5.39, 14.31], [2.79, 7.25, 14.93], [1.39, 9.1, 15.54], [-5.58, 4.79, 16.17], [-1.41, 6.65, 16.79], [0.0, 8.5, 17.42], [-4.18, 4.2, 18.05], [0.0, 12.22, 18.66], [1.41, 7.91, 19.28], [2.79, 9.76, 19.9], [-6.97, 5.44, 20.52], [0.0, 7.31, 21.15], [-1.41, 9.16, 21.77], [0.0, 11.02, 22.39], [1.39, 6.71, 23.02], [2.79, 8.57, 23.63], [1.41, 10.42, 24.26], [-5.58, 6.11, 24.88], [-1.39, 7.95, 25.51], [0.01, 9.81, 26.12], [-4.11, 5.54, 26.7], [2.72, 7.39, 27.33], [1.37, 9.25, 28.04], [-5.53, 4.9, 28.5], [-1.18, 6.87, 29.44], [0.03, 8.99, 30.03], [-4.12, 4.26, 30.31], [2.67, 6.53, 7.31], [-4.56, 7.83, 6.52], [-3.13, 9.08, 7.86], [4.31, 5.21, 8.15], [-5.48, 7.19, 8.6], [1.46, 2.84, 9.36], [2.79, 4.76, 9.96], [-4.18, 6.59, 10.57], [-2.79, 8.45, 11.19], [4.17, 4.13, 11.82], [5.58, 5.99, 12.44], [1.39, 1.68, 13.07], [2.79, 3.53, 13.69], [6.98, 5.39, 14.31], [-2.79, 7.25, 14.93], [-4.18, 9.1, 15.54], [5.58, 4.79, 16.17], [-6.98, 6.65, 16.79], [2.79, 2.33, 17.42], [-1.39, 10.37, 18.05], [2.79, 6.05, 18.66], [-4.17, 7.91, 19.28], [-2.79, 9.76, 19.9], [4.18, 5.44, 20.52], [-5.58, 7.31, 21.15], [1.38, 2.99, 21.77], [2.79, 4.85, 22.39], [-4.18, 6.71, 23.02], [-2.79, 8.57, 23.63], [4.19, 4.25, 24.26], [5.58, 6.11, 24.88], [1.39, 1.79, 25.49], [2.84, 3.6, 26.15], [6.96, 5.5, 26.7], [-2.61, 7.32, 27.51], [-4.15, 9.12, 28.02], [5.41, 4.98, 28.44], [-6.98, 6.7, 29.13], [2.82, 2.29, 29.87], [-1.52, 10.8, 30.28], [-2.9, 6.53, 7.31], [-1.77, 1.66, 6.52], [-0.34, 2.91, 7.86], [-1.27, 5.21, 8.15], [5.67, 7.19, 8.6], [4.25, 9.01, 9.36], [-2.78, 4.76, 9.96], [6.97, 6.59, 10.57], [-0.0, 2.28, 11.19], [-1.41, 4.13, 11.82], [0.0, 5.99, 12.44], [4.18, 7.85, 13.07], [-2.79, 3.53, 13.69], [1.41, 5.39, 14.31], [0.0, 1.07, 14.93], [-1.39, 2.93, 15.54], [0.0, 4.79, 16.17], [4.17, 6.65, 16.79], [-2.79, 2.33, 17.42], [1.39, 4.2, 18.05], [-2.79, 6.05, 18.66], [-1.38, 1.73, 19.28], [0.0, 3.59, 19.9], [-1.39, 5.44, 20.52], [5.58, 7.31, 21.15], [4.17, 9.16, 21.77], [-2.79, 4.85, 22.39], [6.97, 6.71, 23.02], [0.0, 2.39, 23.63], [-1.38, 4.25, 24.26], [0.0, 6.11, 24.88], [4.18, 7.97, 25.5], [-2.74, 3.62, 26.16], [1.41, 5.48, 26.7], [-0.05, 1.23, 27.32], [-1.37, 3.08, 28.08], [0.02, 5.0, 28.58], [4.07, 6.75, 29.21], [-2.76, 2.26, 29.9], [1.5, 4.32, 30.35], [-5.89, 5.81, 51.08], [7.02, 5.81, 51.08], [-3.62, 4.07, 50.76], [0.57, 0.69, 50.38], [-1.55, 9.94, 50.24], [2.68, 9.93, 50.24], [-3.62, 6.5, 50.57], [0.56, 3.08, 50.09], [-5.1, 7.89, 49.21], [-2.15, 7.9, 49.21], [-5.41, 4.55, 48.28], [-1.83, 4.56, 48.28], [-7.8, 6.25, 48.17], [-3.61, 9.34, 47.5], [6.81, 6.64, 47.42], [-5.69, 6.63, 47.42], [0.57, 10.06, 47.25], [-3.62, 6.98, 46.62], [2.07, 2.3, 46.26], [-0.97, 2.34, 46.28], [-6.3, 5.39, 45.59], [-0.97, 11.6, 45.56], [-3.62, 3.9, 45.23], [0.56, 0.75, 44.55], [-1.53, 9.69, 44.45], [2.65, 9.69, 44.46], [-3.62, 6.28, 44.37], [0.56, 3.13, 43.68], [-5.13, 7.81, 43.33], [-2.1, 7.78, 43.35], [-5.13, 4.72, 42.65], [-2.09, 4.7, 42.63], [-7.8, 6.22, 42.3], [-3.62, 9.37, 41.61], [6.84, 6.6, 41.53], [-5.71, 6.6, 41.52], [0.56, 10.01, 41.44], [-3.62, 6.99, 40.75], [2.07, 2.3, 40.39], [-0.97, 2.34, 40.42], [-6.3, 5.39, 39.72], [-0.97, 11.6, 39.7], [-3.62, 3.9, 39.37], [0.56, 0.75, 38.68], [-1.53, 9.69, 38.59], [2.65, 9.69, 38.59], [-3.62, 6.28, 38.5], [0.56, 3.13, 37.82], [-5.13, 7.81, 37.46], [-2.1, 7.78, 37.48], [-5.24, 4.77, 36.77], [-2.15, 4.82, 36.83], [-7.8, 6.33, 36.34], [-3.61, 9.38, 35.82], [6.82, 6.64, 35.62], [-5.71, 6.65, 35.59], [0.6, 10.11, 35.69], [-3.6, 6.94, 34.84], [2.51, 2.59, 34.92], [-1.38, 2.58, 34.91], [-6.18, 5.52, 33.51], [7.37, 5.47, 33.67], [-3.6, 3.9, 33.44], [-7.86, 6.49, 32.21], [-1.55, 9.52, 32.91], [2.71, 9.51, 32.75], [-3.57, 6.35, 32.63], [0.55, 2.41, 32.91], [-5.04, 7.95, 31.44], [-1.66, 7.45, 32.42], [2.47, 5.81, 51.08], [-1.34, 5.81, 51.08], [4.75, 4.07, 50.76], [0.57, 6.86, 50.38], [-1.55, 3.77, 50.24], [2.68, 3.76, 50.24], [4.75, 6.5, 50.57], [0.56, 9.25, 50.09], [3.26, 7.89, 49.21], [-2.15, 1.72, 49.21], [2.95, 4.55, 48.28], [-1.83, 10.73, 48.28], [0.56, 6.25, 48.17], [-3.61, 3.17, 47.5], [-1.55, 6.64, 47.42], [2.67, 6.63, 47.42], [0.57, 3.89, 47.25], [4.74, 6.98, 46.62], [2.07, 8.47, 46.26], [-0.97, 8.51, 46.28], [2.06, 5.39, 45.59], [-0.97, 5.43, 45.56], [4.74, 3.9, 45.23], [0.56, 6.92, 44.55], [-1.53, 3.52, 44.45], [2.65, 3.51, 44.46], [4.74, 6.28, 44.37], [0.56, 9.3, 43.68], [3.23, 7.81, 43.33], [-2.1, 1.61, 43.35], [3.23, 4.72, 42.65], [6.27, 4.7, 42.63], [0.56, 6.22, 42.3], [-3.62, 3.19, 41.61], [-1.53, 6.6, 41.53], [2.65, 6.6, 41.52], [0.56, 3.84, 41.44], [4.74, 6.99, 40.75], [2.07, 8.47, 40.39], [-0.97, 8.51, 40.42], [2.06, 5.39, 39.72], [-0.97, 5.43, 39.7], [4.74, 3.9, 39.37], [0.56, 6.92, 38.68], [-1.53, 3.52, 38.59], [2.65, 3.51, 38.59], [4.74, 6.28, 38.5], [0.56, 9.3, 37.82], [3.23, 7.81, 37.46], [-2.1, 1.61, 37.48], [3.26, 4.82, 36.85], [6.3, 4.8, 36.82], [0.57, 6.23, 36.4], [-3.63, 3.23, 35.78], [-1.5, 6.64, 35.6], [2.64, 6.64, 35.62], [0.57, 3.84, 35.59], [4.73, 6.94, 34.79], [2.2, 8.72, 34.71], [-1.14, 8.79, 34.89], [2.07, 5.29, 33.83], [-0.82, 5.24, 33.83], [4.74, 3.89, 33.36], [0.63, 6.58, 32.42], [-1.48, 3.33, 32.94], [2.6, 3.33, 32.94], [4.68, 6.27, 32.6], [0.6, 9.12, 31.69], [2.86, 7.44, 32.17], [-2.09, 1.76, 31.43]], "largest_force_eV_per_A": 0.019}, "run_times": ["structure search with the learned potential PET-MAD and D3 (260 atoms): 695 s on 16 vCPUs (AMD EPYC).", "r²SCAN+rVV10 potentials and edges of a bulk crystal in our DFT code, 2 runs (8 to 20 atoms): 7 to 8 s each on 16 vCPUs (AMD EPYC).", "HSE06 band edges of a bulk crystal in our DFT code (8 atoms): 10 s on 16 vCPUs (AMD EPYC).", "HSE06 band edges of a bulk crystal in our DFT code (20 atoms): 29 s on 60 vCPUs (AMD EPYC).", "r²SCAN+rVV10 relaxation of a slab in our DFT code, 5 runs (120 to 260 atoms): 151 to 2,796 s each on 16 vCPUs (AMD EPYC, Intel Xeon).", "r²SCAN+rVV10 single point of a slab in our DFT code, 5 runs (120 to 260 atoms): 102 to 764 s each on 16 vCPUs (Intel Xeon)."]}